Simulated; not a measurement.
{"series": "Selective deposition: each precursor on a layer of PhPO₃H₂ [phenylphosphonic acid] on amorphous SiO₂ with 4.1 OH per nm²", "what_changes": "the precursor", "about": "These values are gathered from the members' own records, and the series may have further members that aren't given here. A pair of members is compared in the methods that have both. The methods disagree on it if two put it in opposite orders, each by more than any stated margin, and it's otherwise too close to tell if one is within that margin. Signs are counted likewise. A percentage is null where the mean size is within the margin. Agreement between methods doesn't show that they're right.", "quantities": [{"quantity": "the whole precursor's adsorption energy on the full layer, in eV", "methods_and_checks": ["Plane-wave PAW DFT on slabs in the DFT code. Learned potentials proposed the structures, r²SCAN+rVV10 converged them, and any other method is a single point on those. Energies have no zero-point terms. Each member has the fastest of its searched reactions, by transition-state theory at 250 °C and 10 Pa, so the sort can change along the series. A product can fall back until its by-product leaves, or until a further step uses it up, which is assumed to take a second. An H atom that splits off an arriving molecule on a metal is assumed not to return. The layer is one packing in a small periodic cell, on an ideal slab, and a missing molecule repeats in every cell. A real layer has a range of gaps, and boundaries and dirt, and can spread aside to make room. A co-reactant can also change it, as by hydrolysing a silane's remaining ligands. So these numbers don't say whether a real film grows. No barrier in a layer has been checked against a measurement. Forty cases on layers were searched again, from another seed and with twice the effort. In r²SCAN+rVV10, 76 bound states moved by 0.06 eV on average (5% of the binding), and three were lower by 0.2 to 0.9 eV. 126 reactions' tops moved by 0.15 eV (13% of their mean distance from the gas's level): 12 were lower by 0.2 to 1.3 eV, and 14 higher by 0.2 to 1.0. So the fastest rate at 250 °C moved over a hundredfold on 17 of 75 faces. Both searches share their potentials and their rules for sites, and can miss the same path. These are calculated steps on ideal slabs, and no forecast of whether or where a film grows, even where the methods agree. A rule that we built on such steps called 22 of 50 published cases of selective deposition rightly (44%), where always saying “no selectivity” gets 25."], "members": [{"member": "HfCl₄ [hafnium tetrachloride]", "r²SCAN+rVV10": -1.53, "rev-vdW-DF2": -1.15, "optB88-vdW": -1.5, "HSE06-D3(BJ)": -1.57, "ωB97M-V": -1.82}, {"member": "MoCl₅ [molybdenum pentachloride]", "r²SCAN+rVV10": -0.63, "rev-vdW-DF2": -0.54, "optB88-vdW": -0.8, "HSE06-D3(BJ)": -0.76}, {"member": "MoO₂Cl₂ [dichlorodioxomolybdenum]", "r²SCAN+rVV10": -1.12, "rev-vdW-DF2": -0.91, "optB88-vdW": -1.16, "HSE06-D3(BJ)": -1.22, "ωB97M-V": -1.26}, {"member": "Ru(EtCp)₂ [bis(ethylcyclopentadienyl)ruthenium]", "r²SCAN+rVV10": -0.68, "rev-vdW-DF2": -0.61, "optB88-vdW": -0.88, "HSE06-D3(BJ)": -0.76}, {"member": "Ru(tmm)(CO)₃ [tricarbonyl(trimethylenemethane)ruthenium]", "r²SCAN+rVV10": -0.58, "rev-vdW-DF2": -0.5, "optB88-vdW": -0.74, "HSE06-D3(BJ)": -0.6, "ωB97M-V": -0.66}], "agreement": {"margin": 0.1, "all methods": {"on_each_member's_sign": {"agree": 5, "disagree": 0}, "on_each_pair's_order": {"agree": 7, "disagree": 0, "too_close_to_tell": 3}}, "rev-vdW-DF2 against r²SCAN+rVV10": {"on_each_member's_sign": {"agree": 5, "disagree": 0}, "on_each_pair's_order": {"agree": 7, "disagree": 0, "too_close_to_tell": 3}, "mean_difference": 0.166, "mean_absolute_difference_as_percent_of_the_mean_size": 18.3, "mean_absolute_difference_in_changes_between_members_as_percent_of_their_mean_size": 31.4}, "optB88-vdW against r²SCAN+rVV10": {"on_each_member's_sign": {"agree": 5, "disagree": 0}, "on_each_pair's_order": {"agree": 7, "disagree": 0, "too_close_to_tell": 3}, "mean_difference": -0.108, "mean_absolute_difference_as_percent_of_the_mean_size": 13.2, "mean_absolute_difference_in_changes_between_members_as_percent_of_their_mean_size": 24.7}, "HSE06-D3(BJ) against r²SCAN+rVV10": {"on_each_member's_sign": {"agree": 5, "disagree": 0}, "on_each_pair's_order": {"agree": 7, "disagree": 0, "too_close_to_tell": 3}, "mean_difference": -0.074, "mean_absolute_difference_as_percent_of_the_mean_size": 8.1, "mean_absolute_difference_in_changes_between_members_as_percent_of_their_mean_size": 11.7}, "ωB97M-V against r²SCAN+rVV10": {"on_each_member's_sign": {"agree": 3, "disagree": 0}, "on_each_pair's_order": {"agree": 3, "disagree": 0}, "mean_difference": -0.17, "mean_absolute_difference_as_percent_of_the_mean_size": 15.8, "mean_absolute_difference_in_changes_between_members_as_percent_of_their_mean_size": 22.1}}}, {"quantity": "the energy of the fastest reaction's top on the full layer, from the reactants, in eV", "methods_and_checks": ["Plane-wave PAW DFT on slabs in the DFT code. Learned potentials proposed the structures, r²SCAN+rVV10 converged them, and any other method is a single point on those. Energies have no zero-point terms. Each member has the fastest of its searched reactions, by transition-state theory at 250 °C and 10 Pa, so the sort can change along the series. A product can fall back until its by-product leaves, or until a further step uses it up, which is assumed to take a second. An H atom that splits off an arriving molecule on a metal is assumed not to return. The layer is one packing in a small periodic cell, on an ideal slab, and a missing molecule repeats in every cell. A real layer has a range of gaps, and boundaries and dirt, and can spread aside to make room. A co-reactant can also change it, as by hydrolysing a silane's remaining ligands. So these numbers don't say whether a real film grows. No barrier in a layer has been checked against a measurement. Forty cases on layers were searched again, from another seed and with twice the effort. In r²SCAN+rVV10, 76 bound states moved by 0.06 eV on average (5% of the binding), and three were lower by 0.2 to 0.9 eV. 126 reactions' tops moved by 0.15 eV (13% of their mean distance from the gas's level): 12 were lower by 0.2 to 1.3 eV, and 14 higher by 0.2 to 1.0. So the fastest rate at 250 °C moved over a hundredfold on 17 of 75 faces. Both searches share their potentials and their rules for sites, and can miss the same path. These are calculated steps on ideal slabs, and no forecast of whether or where a film grows, even where the methods agree. A rule that we built on such steps called 22 of 50 published cases of selective deposition rightly (44%), where always saying “no selectivity” gets 25."], "members": [{"member": "HfCl₄ [hafnium tetrachloride]", "note": "[C₆H₅O₃P]H* + HfCl₄ → [C₆H₅O₃P]HfCl₃* + HCl, where the inhibitor's group is in square brackets. It rises to its products. Somewhere on its path other bonds changed too, or an inhibitor was pushed up."}, {"member": "MoCl₅ [molybdenum pentachloride]", "note": "[C₆H₅O₃P]H* + MoCl₅ → [C₆H₅O₃P]MoCl₄* + HCl, where the inhibitor's group is in square brackets. Its top is a constrained structure, and no saddle. Its products apart lie higher still.", "r²SCAN+rVV10": -0.03, "rev-vdW-DF2": 0.08, "optB88-vdW": -0.24, "HSE06-D3(BJ)": 0.08}, {"member": "MoO₂Cl₂ [dichlorodioxomolybdenum]", "note": "[C₆H₅O₃P]H* + MoO₂Cl₂ → [C₆H₅O₃P]MoO₂Cl* + HCl, where the inhibitor's group is in square brackets.", "r²SCAN+rVV10": 0.04, "rev-vdW-DF2": 0.18, "optB88-vdW": -0.06, "HSE06-D3(BJ)": 0.05, "ωB97M-V": -0.04}, {"member": "Ru(EtCp)₂ [bis(ethylcyclopentadienyl)ruthenium]", "note": "[C₆H₅O₃P]H* + Ru(EtCp)₂ → [C₆H₅O₃P]Ru(EtCp)* + EtCpH, where the inhibitor's group is in square brackets. Its top is a constrained structure, and no saddle. Somewhere on its path other bonds changed too, or an inhibitor was pushed up.", "r²SCAN+rVV10": 1.72, "rev-vdW-DF2": 1.8, "optB88-vdW": 1.3, "HSE06-D3(BJ)": 1.88}, {"member": "Ru(tmm)(CO)₃ [tricarbonyl(trimethylenemethane)ruthenium]", "note": "[C₆H₆O₃P]* + Ru(tmm)(CO)₃ → [C₆H₆O₃P]Ru(tmm)(CO)₂* + CO, where the inhibitor's group is in square brackets.", "r²SCAN+rVV10": 1.3, "rev-vdW-DF2": 1.41, "optB88-vdW": 1.02, "HSE06-D3(BJ)": 1.29, "ωB97M-V": 0.98}], "agreement": {"margin": 0.1, "all methods": {"on_each_member's_sign": {"agree": 2, "disagree": 0, "too_close_to_tell": 2}, "on_each_pair's_order": {"agree": 5, "disagree": 0, "too_close_to_tell": 1}}, "rev-vdW-DF2 against r²SCAN+rVV10": {"on_each_member's_sign": {"agree": 2, "disagree": 0, "too_close_to_tell": 2}, "on_each_pair's_order": {"agree": 5, "disagree": 0, "too_close_to_tell": 1}, "mean_difference": 0.11, "mean_absolute_difference_as_percent_of_the_mean_size": 14.2, "mean_absolute_difference_in_changes_between_members_as_percent_of_their_mean_size": 2.8}, "optB88-vdW against r²SCAN+rVV10": {"on_each_member's_sign": {"agree": 2, "disagree": 0, "too_close_to_tell": 2}, "on_each_pair's_order": {"agree": 5, "disagree": 0, "too_close_to_tell": 1}, "mean_difference": -0.253, "mean_absolute_difference_as_percent_of_the_mean_size": 32.7, "mean_absolute_difference_in_changes_between_members_as_percent_of_their_mean_size": 15.8}, "HSE06-D3(BJ) against r²SCAN+rVV10": {"on_each_member's_sign": {"agree": 2, "disagree": 0, "too_close_to_tell": 2}, "on_each_pair's_order": {"agree": 5, "disagree": 0, "too_close_to_tell": 1}, "mean_difference": 0.0675, "mean_absolute_difference_as_percent_of_the_mean_size": 9.4, "mean_absolute_difference_in_changes_between_members_as_percent_of_their_mean_size": 9.4}, "ωB97M-V against r²SCAN+rVV10": {"on_each_member's_sign": {"agree": 1, "disagree": 0, "too_close_to_tell": 1}, "on_each_pair's_order": {"agree": 1, "disagree": 0}, "mean_difference": -0.2, "mean_absolute_difference_as_percent_of_the_mean_size": 29.9, "mean_absolute_difference_in_changes_between_members_as_percent_of_their_mean_size": 19.0}}}, {"quantity": "the whole precursor's adsorption energy on the layer with one molecule missing, in eV", "methods_and_checks": ["Plane-wave PAW DFT on slabs in the DFT code. Learned potentials proposed the structures, r²SCAN+rVV10 converged them, and any other method is a single point on those. Energies have no zero-point terms. Each member has the fastest of its searched reactions, by transition-state theory at 250 °C and 10 Pa, so the sort can change along the series. A product can fall back until its by-product leaves, or until a further step uses it up, which is assumed to take a second. An H atom that splits off an arriving molecule on a metal is assumed not to return. The layer is one packing in a small periodic cell, on an ideal slab, and a missing molecule repeats in every cell. A real layer has a range of gaps, and boundaries and dirt, and can spread aside to make room. A co-reactant can also change it, as by hydrolysing a silane's remaining ligands. So these numbers don't say whether a real film grows. No barrier in a layer has been checked against a measurement. Forty cases on layers were searched again, from another seed and with twice the effort. In r²SCAN+rVV10, 76 bound states moved by 0.06 eV on average (5% of the binding), and three were lower by 0.2 to 0.9 eV. 126 reactions' tops moved by 0.15 eV (13% of their mean distance from the gas's level): 12 were lower by 0.2 to 1.3 eV, and 14 higher by 0.2 to 1.0. So the fastest rate at 250 °C moved over a hundredfold on 17 of 75 faces. Both searches share their potentials and their rules for sites, and can miss the same path. These are calculated steps on ideal slabs, and no forecast of whether or where a film grows, even where the methods agree. A rule that we built on such steps called 22 of 50 published cases of selective deposition rightly (44%), where always saying “no selectivity” gets 25."], "members": [{"member": "HfCl₄ [hafnium tetrachloride]", "r²SCAN+rVV10": -1.87, "rev-vdW-DF2": -1.65, "optB88-vdW": -1.96, "HSE06-D3(BJ)": -2.02, "ωB97M-V": -2.0}, {"member": "MoCl₅ [molybdenum pentachloride]", "r²SCAN+rVV10": -1.8, "rev-vdW-DF2": -1.55, "optB88-vdW": -1.89, "HSE06-D3(BJ)": -1.92}, {"member": "MoO₂Cl₂ [dichlorodioxomolybdenum]", "r²SCAN+rVV10": -1.38, "rev-vdW-DF2": -1.17, "optB88-vdW": -1.42, "HSE06-D3(BJ)": -1.53, "ωB97M-V": -1.48}, {"member": "Ru(EtCp)₂ [bis(ethylcyclopentadienyl)ruthenium]", "r²SCAN+rVV10": -0.84, "rev-vdW-DF2": -0.76, "optB88-vdW": -1.15, "HSE06-D3(BJ)": -0.93, "ωB97M-V": -0.99}, {"member": "Ru(tmm)(CO)₃ [tricarbonyl(trimethylenemethane)ruthenium]", "r²SCAN+rVV10": -0.81, "rev-vdW-DF2": -0.74, "optB88-vdW": -1.04, "HSE06-D3(BJ)": -0.87, "ωB97M-V": -0.88}], "agreement": {"margin": 0.1, "all methods": {"on_each_member's_sign": {"agree": 5, "disagree": 0}, "on_each_pair's_order": {"agree": 8, "disagree": 0, "too_close_to_tell": 2}}, "rev-vdW-DF2 against r²SCAN+rVV10": {"on_each_member's_sign": {"agree": 5, "disagree": 0}, "on_each_pair's_order": {"agree": 8, "disagree": 0, "too_close_to_tell": 2}, "mean_difference": 0.166, "mean_absolute_difference_as_percent_of_the_mean_size": 12.4, "mean_absolute_difference_in_changes_between_members_as_percent_of_their_mean_size": 16.2}, "optB88-vdW against r²SCAN+rVV10": {"on_each_member's_sign": {"agree": 5, "disagree": 0}, "on_each_pair's_order": {"agree": 8, "disagree": 0, "too_close_to_tell": 2}, "mean_difference": -0.152, "mean_absolute_difference_as_percent_of_the_mean_size": 11.3, "mean_absolute_difference_in_changes_between_members_as_percent_of_their_mean_size": 22.1}, "HSE06-D3(BJ) against r²SCAN+rVV10": {"on_each_member's_sign": {"agree": 5, "disagree": 0}, "on_each_pair's_order": {"agree": 8, "disagree": 0, "too_close_to_tell": 2}, "mean_difference": -0.114, "mean_absolute_difference_as_percent_of_the_mean_size": 8.5, "mean_absolute_difference_in_changes_between_members_as_percent_of_their_mean_size": 7.8}, "ωB97M-V against r²SCAN+rVV10": {"on_each_member's_sign": {"agree": 4, "disagree": 0}, "on_each_pair's_order": {"agree": 5, "disagree": 0, "too_close_to_tell": 1}, "mean_difference": -0.112, "mean_absolute_difference_as_percent_of_the_mean_size": 9.2, "mean_absolute_difference_in_changes_between_members_as_percent_of_their_mean_size": 7.3}}}, {"quantity": "the energy of the fastest reaction's top on the layer with one molecule missing, from the reactants, in eV", "methods_and_checks": ["Plane-wave PAW DFT on slabs in the DFT code. Learned potentials proposed the structures, r²SCAN+rVV10 converged them, and any other method is a single point on those. Energies have no zero-point terms. Each member has the fastest of its searched reactions, by transition-state theory at 250 °C and 10 Pa, so the sort can change along the series. A product can fall back until its by-product leaves, or until a further step uses it up, which is assumed to take a second. An H atom that splits off an arriving molecule on a metal is assumed not to return. The layer is one packing in a small periodic cell, on an ideal slab, and a missing molecule repeats in every cell. A real layer has a range of gaps, and boundaries and dirt, and can spread aside to make room. A co-reactant can also change it, as by hydrolysing a silane's remaining ligands. So these numbers don't say whether a real film grows. No barrier in a layer has been checked against a measurement. Forty cases on layers were searched again, from another seed and with twice the effort. In r²SCAN+rVV10, 76 bound states moved by 0.06 eV on average (5% of the binding), and three were lower by 0.2 to 0.9 eV. 126 reactions' tops moved by 0.15 eV (13% of their mean distance from the gas's level): 12 were lower by 0.2 to 1.3 eV, and 14 higher by 0.2 to 1.0. So the fastest rate at 250 °C moved over a hundredfold on 17 of 75 faces. Both searches share their potentials and their rules for sites, and can miss the same path. These are calculated steps on ideal slabs, and no forecast of whether or where a film grows, even where the methods agree. A rule that we built on such steps called 22 of 50 published cases of selective deposition rightly (44%), where always saying “no selectivity” gets 25."], "members": [{"member": "HfCl₄ [hafnium tetrachloride]", "note": "[C₆H₅O₃P]H* + HfCl₄ → [C₆H₅O₃P]HfCl₃* + HCl, where the inhibitor's group is in square brackets. Its top is a constrained structure, and no saddle. Its products apart lie higher still.", "r²SCAN+rVV10": -1.56, "rev-vdW-DF2": -1.3, "optB88-vdW": -1.63, "HSE06-D3(BJ)": -1.6, "ωB97M-V": -1.76}, {"member": "MoCl₅ [molybdenum pentachloride]", "note": "[C₆H₅O₃P]H* + MoCl₅ → [C₆H₅O₃P]MoCl₄* + HCl, where the inhibitor's group is in square brackets. Its top is a constrained structure, and no saddle. Its products apart lie higher still.", "r²SCAN+rVV10": -0.38, "rev-vdW-DF2": -0.27, "optB88-vdW": -0.56, "HSE06-D3(BJ)": -0.33}, {"member": "MoO₂Cl₂ [dichlorodioxomolybdenum]", "note": "[C₆H₅O₃P]H* + MoO₂Cl₂ → [C₆H₅O₃P]MoO₂Cl* + HCl, where the inhibitor's group is in square brackets.", "r²SCAN+rVV10": -0.39, "rev-vdW-DF2": -0.23, "optB88-vdW": -0.5, "HSE06-D3(BJ)": -0.46, "ωB97M-V": -0.41}, {"member": "Ru(EtCp)₂ [bis(ethylcyclopentadienyl)ruthenium]", "note": "O–H* + Ru(EtCp)₂ → O–Ru(EtCp)* + EtCpH. Its top is a constrained structure, and no saddle.", "r²SCAN+rVV10": 1.59, "rev-vdW-DF2": 1.79, "optB88-vdW": 1.13, "HSE06-D3(BJ)": 1.72, "ωB97M-V": 1.53}, {"member": "Ru(tmm)(CO)₃ [tricarbonyl(trimethylenemethane)ruthenium]", "note": "[C₆H₆O₃P]* + Ru(tmm)(CO)₃ → [C₆H₆O₃P]Ru(tmm)(CO)₂* + CO, where the inhibitor's group is in square brackets.", "r²SCAN+rVV10": 0.91, "rev-vdW-DF2": 1.02, "optB88-vdW": 0.6, "HSE06-D3(BJ)": 0.95, "ωB97M-V": 0.8}], "agreement": {"margin": 0.1, "all methods": {"on_each_member's_sign": {"agree": 5, "disagree": 0}, "on_each_pair's_order": {"agree": 9, "disagree": 0, "too_close_to_tell": 1}}, "rev-vdW-DF2 against r²SCAN+rVV10": {"on_each_member's_sign": {"agree": 5, "disagree": 0}, "on_each_pair's_order": {"agree": 9, "disagree": 0, "too_close_to_tell": 1}, "mean_difference": 0.168, "mean_absolute_difference_as_percent_of_the_mean_size": 17.4, "mean_absolute_difference_in_changes_between_members_as_percent_of_their_mean_size": 5.1}, "optB88-vdW against r²SCAN+rVV10": {"on_each_member's_sign": {"agree": 5, "disagree": 0}, "on_each_pair's_order": {"agree": 9, "disagree": 0, "too_close_to_tell": 1}, "mean_difference": -0.226, "mean_absolute_difference_as_percent_of_the_mean_size": 23.4, "mean_absolute_difference_in_changes_between_members_as_percent_of_their_mean_size": 12.9}, "HSE06-D3(BJ) against r²SCAN+rVV10": {"on_each_member's_sign": {"agree": 5, "disagree": 0}, "on_each_pair's_order": {"agree": 9, "disagree": 0, "too_close_to_tell": 1}, "mean_difference": 0.022, "mean_absolute_difference_as_percent_of_the_mean_size": 6.8, "mean_absolute_difference_in_changes_between_members_as_percent_of_their_mean_size": 6.4}, "ωB97M-V against r²SCAN+rVV10": {"on_each_member's_sign": {"agree": 4, "disagree": 0}, "on_each_pair's_order": {"agree": 6, "disagree": 0}, "mean_difference": -0.0975, "mean_absolute_difference_as_percent_of_the_mean_size": 8.8, "mean_absolute_difference_in_changes_between_members_as_percent_of_their_mean_size": 5.5}}}]}